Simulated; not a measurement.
{"formula": "SrLa2PtO6", "space_group": "P2_1/c", "property": "orbital make-up of the electronic states", "method": {"name": "r²SCAN, with Löwdin's projections of the states", "program": "our DFT code", "known_error": "In our tests on 61 crystals, our DFT code and VASP agreed within 0.05 eV on a centre and 1 point on a share nine times in ten, but another choice of orbitals often changes a share by 10 to 60% of itself, and typically moves a centre by 0.1 eV, or by 0.3 for an early metal's d and 0.7 for a metal's p."}, "notes": ["Our DFT code projects the states on free atoms' orbitals, made orthogonal by Löwdin's method, and our own script averages over energy, so counts and shares are approximate.", "A shell's centre is the mean energy of the middle 80% of its filled states, over all its element's atoms, and its marks are the means around their 10% and 90% points. Its count includes its share of the bonds, so a formally empty shell has one too.", "What a shell has below the lowest energy that is counted, as in the 2s bands of N, O and F, is left out, so its count can be short.", "Energies are from the valence-band top, and states are counted down to −12 eV. A shell may have gaps between its marks, so its centre is a mean and needn't be a level. Weight in a distant band can pull a mark far out, and the centre too.", "The shares of the highest filled and the lowest empty state are means over any states that are degenerate with them. Those within 0.3 eV can differ, since a flatter band nearby can outweigh that state.", "The rest of the states lies in shells that aren't named, such as most elements' outer s, or in no orbital, as between the atoms. Most metals' empty p shells aren't projected on, so their neighbours' counts and shares take in part of that weight.", "The empty d shell of Sr is projected on for the shares, and not for the counts.", "The d shells of Sr and La are wide enough to take in part of the neighbours' states, so their weight in the filled states can be too high.", "The f shell of La is empty in the free atom, so its count is mixed in from other states, and its weight in the filled states depends much on the projection.", "r²SCAN puts the empty f levels of La too low, so their share of the lowest empty states can be too high.", "These states are calculated without spin–orbit coupling, which would split Pt 5d.", "The remaining notes are on the crystal's structure and ground state.", "In our tests on compounds of Rh, Ir, Pd, Pt or Au with oxygen or a halogen, the gap in r²SCAN was typically 30 to 50% narrower than HSE06's, which may itself be too wide.", "With spin–orbit coupling a gap in r²SCAN is usually too narrow, so it needn't be nearer the real one than the gap without."], "values": {"filled_shells": {"La 5d": {"electrons_per_atom": 1.2, "centre_eV": -3.06, "lower_mark_eV": -5.2, "upper_mark_eV": -1.0}, "La 4f": {"electrons_per_atom": 0.2, "centre_eV": -2.12, "lower_mark_eV": -4.3, "upper_mark_eV": -0.4}, "Pt 5d": {"electrons_per_atom": 7.6, "centre_eV": -3.4, "lower_mark_eV": -5.5, "upper_mark_eV": -0.2}, "O 2p": {"electrons_per_atom": 4.9, "centre_eV": -2.7, "lower_mark_eV": -5.1, "upper_mark_eV": -0.9}}, "shares_within_0.3_eV_of_the_valence_band_top_percent": {"O 2p": 49, "Pt 5d": 42, "La 5d": 3, "La 4f": 1, "Sr 4d": 1, "the rest": 3}, "shares_within_0.3_eV_of_the_conduction_band_bottom_percent": {"Pt 5d": 41, "O 2p": 29, "La 5d": 9, "Sr 4d": 5, "La 4f": 5, "the rest": 9}, "shares_of_the_highest_filled_state_percent": {"O 2p": 53, "Pt 5d": 42, "La 5d": 2, "La 4f": 2, "the rest": 2}, "shares_of_the_lowest_empty_state_percent": {"Pt 5d": 42, "O 2p": 27, "La 5d": 12, "Sr 4d": 5, "La 4f": 4, "the rest": 11}}, "structure": {"cell": {"a": 5.748, "b": 6.116, "c": 10.08, "beta": 124.3}, "sites": [["Sr", "2a", 0, 0, 0], ["La", "4e", 0.2651, 0.0581, 0.745], ["Pt", "2d", 0.5, 0, 0.5], ["O", "4e", 0.1504, 0.0633, 0.2769], ["O", "4e", 0.2634, 0.6744, 0.0533], ["O", "4e", 0.411, 0.2219, 0.0761]], "relaxed_in": "r²SCAN", "starting_structure": "a guess, made by putting other elements into a known structure and scaling its cell"}, "ground_state": {"method": "r²SCAN", "program": "our DFT code", "energy_above_hull_meV_per_atom": 38, "magnetic_order": "none"}, "run_times": {"this_property": ["Our DFT code, r²SCAN single point with density of states, 2 runs (20 atoms, 60 k-points, 630-point k-mesh for the density of states): 47 to 48 s each on 16 vCPUs (AMD EPYC).", "Of these, the runs added for the analysis of the shells (methods run: r²SCAN) used 13 vCPU-minutes.", "Of these, the runs added for the analysis of the band edges (methods run: r²SCAN) used 13 vCPU-minutes.", "A calculation may also rest on runs that weren't added for it."]}}